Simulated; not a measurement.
{"material": "Fm-3m Ca(100) on Pnma Sb₂Se₃(100)", "family": "metals on semiconductors and insulators", "design": {"substrate": "Sb2Se3", "film": "Ca", "fit": 1}, "method": "Our DFT code. r²SCAN+rVV10 with PAW at 480 eV and a dipole correction, on two stoichiometric slabs that meet at one interface, in vacuum. A metal's slab is about 12 Å thick, and another's about 18 to 22 Å, or less in the densest crystals. The learned potential PET-MAD, with D3, thins the strained film, relaxes each slab's far face, and searches the placings of a few stored endings. It moves a magnetic metal, and some other magnets, only as a whole, and those thin as a usual metal does. For up to three pairs of endings, DFT then relaxes up to 6 Å on each side of the interface, with the rest of the film rigid, and the same atoms of each slab alone. The values are those of the pair with the highest work of separation less the cost of its two cuts, which is the potential's less what the bare slabs gain in DFT. Band edges are the unstrained bulk crystals' in HSE06, plus spin–orbit shifts from r²SCAN in VASP where an element is as heavy as Cu (in a magnet, only with Se, Br, Te or I). They are lined up by the atoms' potentials in each slab's middle, and followed to the interface along any field there. Where a metal's carriers enter r²SCAN's own bands, they are read just behind the relaxed atoms. The crystals were relaxed once beforehand in VASP's r²SCAN+rVV10, and PET-MAD ranked their faces.", "check_against_measurements": {"summary": "The barriers were compared with published measurements on 249 pairs, whatever face was measured and with a pair's two barriers related by its measured gap, and were 0.45 eV off for electrons and 0.53 for holes (root mean square), with the largest misses on wide gaps. Their differences between two substrates under one metal beat predicting none, though for electrons only narrowly without the gaps of over 5 eV, but those between two metals on one substrate didn't: they were 0.44 eV off against 0.38, though 70% of those measured at 0.2 eV or more had the right sign. The works were compared with those of 62 pairs, mostly from liquid drops on ceramics or glass and then raised by 28% (the median by which the solid metals' calculated surface energies exceed their liquids' measured surface tensions), and were 0.76 J/m² too high on average, most of all on nitrides, SiC and diamond, and their differences were worse than predicting none (1.04 against 0.54 J/m²). The dipole is unchecked. Where two metals' barriers were calculated to differ by 0.65 eV or more, the measured difference was typically a third of that, so a ranking of metals is the calculation's, and may not hold in real contacts. The 25 electron barriers that were calculated at 0.6 eV or less, with 1.5 eV or more for holes, were 0.5 eV too low on average. About a fifth of the library was added after this comparison: most of its magnets, ordered alloys and semimetals, every crystal of over 24 atoms, and those with Pr, Nd or a noble gas. Eleven electron barriers with those metals, seven of them Cr's, were then 0.77 eV off, or 0.43 without Cr on BN, which was 2.2 eV too low. Three more were stopped unfinished.", "properties": {"electron barrier": {"bar": "missed, with an error in a change of substrate of 0.63 eV, against a bar of 0.40 and 1.31 for predicting no change", "least_change_taken_as_resolved": "0.65 eV"}, "hole barrier": {"bar": "missed, with an error in a change of substrate of 0.80 eV, against a bar of 0.40 and 1.71 for predicting no change", "least_change_taken_as_resolved": "0.8 eV"}}, "failed": {"a barrier's change between two metals on one substrate": "an error of 0.44 eV, against a bar of 0.40 and 0.38 for predicting no change", "work of separation": "an error in a change of 1.04 J/m², against a bar of 0.45 and 0.54 for predicting no change"}}, "known_limit": "Against measurements of liquid metals on crystals with a gap, this method's works of separation did worse than predicting no change. They are those of ideal, clean faces, and can be many times the measured ones, above all on diamond, SiC and nitrides.", "no_result": "In the learned potential PET-MAD the two crystals' atoms mix at once, so the search found no abrupt interface.", "run_times": ["HSE06 band edges of a bulk crystal in our DFT code (20 atoms): 43 s on 16 vCPUs (AMD EPYC).", "r²SCAN+rVV10 potentials and edges of a bulk crystal in our DFT code (20 atoms): 27 s on 16 vCPUs (AMD EPYC)."]}